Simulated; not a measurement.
{"material": "Pm-3m LaB₆(111) on P-3m1 ZrS₂(0001)", "family": "metals on semiconductors and insulators", "design": {"substrate": "ZrS2", "film": "LaB6", "fit": 1}, "method": "One abrupt interface between two stoichiometric slabs in vacuum, at 0 K, with the film strained to the substrate. Each crystal was relaxed beforehand in r²SCAN+rVV10 in VASP. The learned potential PET-MAD ranked its faces and endings, and with D3 chose the arrangement, and but for a ferromagnet set the film's thinning and inner displacements and each slab's far face, which DFT holds as they are. r²SCAN+rVV10 in our DFT code (PAW, 480 eV, dipole correction) relaxed up to 6 Å on each side of the interface, and the same atoms of each slab alone, for up to three pairs of endings. The values are those of the pair with the highest work of separation less what its two cuts cost in the potential. Band edges are those of the unstrained bulk crystals in HSE06, plus any spin–orbit shift from r²SCAN in VASP, lined up by the atoms' potentials in each slab's middle, and followed to the interface along any field there.", "check_against_measurements": {"summary": "The barriers were compared with published measurements on 249 pairs, whatever face was measured and with a pair's two barriers related by its measured gap, and were 0.45 eV off for electrons and 0.53 for holes (root mean square), with the largest misses on wide gaps. Their differences between two substrates under one metal beat predicting none, though for electrons only narrowly without the gaps of over 5 eV, but those between two metals on one substrate didn't: they were 0.44 eV off against 0.38, though 70% of those measured at 0.2 eV or more had the right sign. The works were compared with those of 62 pairs, mostly from liquid drops on ceramics or glass and then raised by 28% (the median by which the solid metals' calculated surface energies exceed their liquids' measured surface tensions), and were 0.76 J/m² too high on average, most of all on nitrides, SiC and diamond, and their differences were worse than predicting none (1.04 against 0.54 J/m²). The dipole is unchecked. Where two metals' barriers were calculated to differ by 0.65 eV or more, the measured difference was typically a third of that, so a ranking of metals is the calculation's, and may not hold in real contacts. The 25 electron barriers that were calculated at 0.6 eV or less, with 1.5 eV or more for holes, were 0.5 eV too low on average. About a fifth of the library was added after this comparison: most of its magnets, ordered alloys and semimetals, every crystal of over 24 atoms, and those with Pr, Nd or a noble gas. Eleven electron barriers with those metals, seven of them Cr's, were then 0.77 eV off, or 0.43 without Cr on BN, which was 2.2 eV too low. Three more were stopped unfinished.", "properties": {"electron barrier": {"bar": "missed, with an error in a change of substrate of 0.63 eV, against a bar of 0.40 and 1.31 for predicting no change", "least_change_taken_as_resolved": "0.65 eV"}, "hole barrier": {"bar": "missed, with an error in a change of substrate of 0.80 eV, against a bar of 0.40 and 1.71 for predicting no change", "least_change_taken_as_resolved": "0.8 eV"}}, "failed": {"a barrier's change between two metals on one substrate": "an error of 0.44 eV, against a bar of 0.40 and 0.38 for predicting no change", "work of separation": "an error in a change of 1.04 J/m², against a bar of 0.45 and 0.54 for predicting no change"}}, "known_limit": "Against measurements of liquid metals on crystals with a gap, this method's works of separation did worse than predicting no change. They are those of ideal, clean faces, and can be many times the measured ones, above all on diamond, SiC and nitrides.", "warnings": ["Nothing tests whether the two crystals would react, or whether this interface could be grown. Other faces, endings or oxygen contents can give very different values."], "caution": "Some of these results are doubtful; see the notes after them.", "substrate": {"formula": "ZrS2", "space_group": "P-3m1", "lattice_lengths_A": [3.678, 3.678, 5.856], "face": "(0001)", "cells_in_the_ending": 1, "outer_planes_before_relaxing": "S, Zr at 1.4 Å, S at 2.9 Å", "hse06_gap_eV": 1.67, "spin_orbit_coupling_included": true, "bare_ionisation_energy_eV": 6.84, "bare_electron_affinity_eV": 5.17}, "film": {"formula": "LaB6", "space_group": "Pm-3m", "lattice_lengths_A": [4.148, 4.148, 4.148], "face": "(111)", "cells_in_the_ending": 1, "outer_planes_before_relaxing": "B₃, La at 0.5 Å, B₃ at 1.0 Å, B₃ at 2.4 Å", "bare_work_function_eV": 4.01}, "fit": "3 cells of LaB₆(111) on 7 of ZrS₂(0001), with [11-2] along [5-4-10], in 82.0 Å² and 189 atoms; the film is strained by −4.2% and −4.2% in the plane and +3.4% along its normal", "values": {"electron_barrier_eV": 0.23, "hole_barrier_eV": 1.44, "work_of_separation_J_per_m2": 0.55, "shortest_distance_across_A": 2.74, "interface_dipole_eV": -1.4}, "standard_errors": {"electron_barrier_eV": 0.2, "hole_barrier_eV": 0.2}, "definitions": {"electron_barrier_eV": "The substrate's conduction edge less the Fermi level.", "hole_barrier_eV": "The Fermi level less the substrate's valence edge.", "work_of_separation_J_per_m2": "The energy to part the interface into two relaxed slabs, with the film still strained.", "shortest_distance_across_A": "The shortest distance between an atom of the substrate and one of the film.", "interface_dipole_eV": "How far joining raises the film's levels against the substrate's, from where a common vacuum level puts them.", "standard_errors": "Rough allowances for tied endings, a field in a slab or charge in r²SCAN's bands. They aren't statistical, and leave out the method's own error."}, "search": ["the learned potential PET-MAD, with D3's dispersion, relaxed 32 placings, and has a work of separation of 0.68 J/m² for this one", "ZrS₂ ends, before relaxing and in one cell of its face, in S, Zr at 1.4 Å, S at 2.9 Å", "LaB₆ ends, before relaxing and in one cell of its face, in B₃, La at 0.5 Å, B₃ at 1.0 Å, B₃ at 2.4 Å"], "other_endings": [], "bonding": "shortest distance across 2.74 Å (B–S, the film's atom first); contacts within 1.17 times their covalent radii and 0.7 Å of both atoms' shortest: La–S 3.7 per nm² at 3.08–3.10 Å", "structure": {"cell_A": [[-1.839, 9.555, 0.0], [-7.356, -6.37, 0.0], [0.0, 0.0, 48.0]], "symbols": "S Zr S S Zr S S Zr S S Zr S S Zr S S Zr S S Zr S S Zr S S Zr S S Zr S S Zr S S Zr S S Zr S S Zr S S Zr S S Zr S S Zr S S Zr S S Zr S S Zr S S Zr S S Zr S S Zr S S Zr S S Zr S S Zr S S Zr S S Zr S B B B La B B B B B B La B B B B B B La B B B B B B La B B B B B B La B B B B B B La B B B B B B La B B B B B B La B B B B B B La B B B B B B La B B B B B B La B B B B B B La B B B B B B La B B B B B B La B B B B B B La B B B", "substrate_atoms": 84, "positions_from_the_learned_potential_A": [[-3.68, -2.13, 7.28], [-5.52, -3.2, 8.72], [-5.52, -1.07, 10.15], [-3.68, -2.12, 13.07], [-5.52, -3.19, 14.51], [-5.52, -1.06, 15.95], [-3.68, -2.12, 18.93], [-5.52, -3.19, 20.37], [-5.52, -1.06, 21.81], [-3.68, -2.13, 24.72], [-5.53, -3.2, 26.11], [-5.47, -1.03, 27.68], [-5.52, 1.05, 7.28], [-7.36, -0.01, 8.72], [-7.36, 2.12, 10.15], [-5.52, 1.06, 13.07], [-7.36, -0.0, 14.51], [-7.36, 2.12, 15.95], [-5.52, 1.06, 18.93], [-7.36, -0.0, 20.37], [-7.36, 2.12, 21.81], [-5.51, 1.06, 24.68], [-7.33, -0.01, 26.1], [-7.34, 2.07, 27.67], [-1.84, 1.05, 7.28], [-3.68, -0.01, 8.72], [-3.68, 2.12, 10.15], [-1.84, 1.06, 13.07], [-3.68, -0.0, 14.51], [-3.68, 2.12, 15.95], [-1.84, 1.06, 18.93], [-3.68, -0.0, 20.37], [-3.68, 2.12, 21.81], [-1.84, 1.06, 24.69], [-3.68, 0.02, 26.1], [-3.72, 2.14, 27.67], [-3.68, 4.24, 7.28], [-5.52, 3.17, 8.72], [-5.52, 5.3, 10.15], [-3.68, 4.25, 13.07], [-5.52, 3.19, 14.51], [-5.52, 5.31, 15.95], [-3.68, 4.25, 18.93], [-5.52, 3.19, 20.37], [-5.52, 5.31, 21.81], [-3.67, 4.24, 24.72], [-5.52, 3.17, 26.09], [-5.52, 5.28, 27.6], [-7.36, 4.24, 7.28], [-1.84, 9.54, 8.72], [-7.36, -4.25, 10.15], [-7.36, 4.25, 13.07], [0.0, 0.0, 14.51], [-7.36, -4.25, 15.95], [-7.36, 4.25, 18.93], [0.0, 0.0, 20.37], [-7.36, -4.25, 21.81], [-7.35, 4.24, 24.69], [-7.35, -6.35, 26.11], [-7.35, -4.25, 27.61], [-7.36, -2.13, 7.28], [-1.84, 3.17, 8.72], [-1.84, 5.3, 10.15], [-7.36, -2.12, 13.07], [-1.84, 3.19, 14.51], [-1.84, 5.31, 15.95], [-7.36, -2.12, 18.93], [-1.84, 3.19, 20.37], [-1.84, 5.31, 21.81], [-7.34, -2.13, 24.69], [-1.81, 3.17, 26.11], [-1.81, 5.31, 27.6], [-1.84, 7.42, 7.28], [-3.68, 6.36, 8.72], [-1.84, -1.07, 10.15], [-1.84, 7.43, 13.07], [-3.68, 6.37, 14.51], [-1.84, -1.06, 15.95], [-1.84, 7.43, 18.93], [-3.68, 6.37, 20.37], [-1.84, -1.06, 21.81], [-1.83, 7.43, 24.72], [-3.67, 6.37, 26.12], [-1.85, -1.05, 27.6], [-6.98, 4.54, 40.72], [-1.74, 0.59, 40.72], [-7.78, -1.97, 40.72], [-3.05, 3.18, 40.27], [-6.42, -4.57, 39.87], [-0.72, 1.48, 39.87], [-7.53, -3.31, 39.87], [-0.92, 2.43, 38.39], [-6.6, -3.61, 38.4], [-7.15, -5.22, 38.39], [-7.96, -1.07, 37.9], [-2.12, 2.85, 37.36], [-3.8, 2.53, 37.36], [-3.23, 4.15, 37.36], [-3.97, 3.52, 35.91], [-2.29, 3.81, 35.91], [-2.89, 2.21, 35.91], [-7.34, -4.25, 35.4], [-5.17, 3.9, 34.85], [-1.33, 4.66, 34.87], [-2.67, 0.97, 34.85], [-7.04, 4.55, 33.45], [-1.71, 0.64, 33.45], [-7.76, -2.03, 33.45], [-3.04, 3.18, 32.92], [-6.41, -4.57, 32.47], [-0.73, 1.47, 32.46], [-7.53, -3.29, 32.46], [-0.92, 2.42, 31.01], [-6.62, -3.59, 31.01], [-7.13, -5.22, 31.02], [-7.98, -1.09, 30.37], [-2.22, 2.85, 30.23], [-3.74, 2.51, 29.66], [-3.27, 4.01, 30.19], [-3.31, 0.29, 40.72], [-7.26, -0.47, 40.72], [-5.95, 3.34, 40.72], [-8.57, 2.11, 40.27], [-4.59, 0.73, 39.87], [-6.24, 0.42, 39.87], [-5.69, 2.0, 39.87], [-6.43, 1.37, 38.39], [-4.76, 1.7, 38.4], [-5.31, 0.09, 38.39], [-6.12, 4.24, 37.9], [-7.63, 1.79, 37.36], [-1.96, 7.84, 37.36], [-8.75, 3.09, 37.36], [-2.13, 8.83, 35.91], [-7.81, 2.74, 35.91], [-8.4, 1.15, 35.91], [-5.5, 1.05, 35.4], [-1.52, -0.32, 34.87], [-6.84, 3.56, 34.85], [-8.14, -0.08, 34.85], [-3.4, 0.31, 33.37], [-7.2, -0.4, 33.37], [-5.92, 3.25, 33.37], [-8.57, 2.12, 32.92], [-4.57, 0.72, 32.21], [-6.26, 0.41, 32.21], [-5.68, 2.04, 32.21], [-6.43, 1.39, 30.72], [-4.75, 1.69, 30.72], [-5.33, 0.08, 30.72], [-6.12, 4.28, 30.37], [-7.65, 1.86, 29.66], [-1.83, 7.88, 30.18], [-8.7, 3.0, 30.23], [-1.47, 5.6, 40.72], [-5.42, 4.84, 40.72], [-2.27, -0.91, 40.72], [-4.89, -2.13, 40.27], [-2.75, 6.04, 39.87], [-4.4, 5.72, 39.87], [-3.85, 7.31, 39.87], [-4.59, 6.68, 38.39], [-2.92, 7.01, 38.4], [-3.47, 5.4, 38.39], [-2.44, -0.01, 37.9], [-3.95, -2.46, 37.36], [-5.64, -2.78, 37.36], [-5.07, -1.16, 37.36], [-5.81, -1.79, 35.91], [-4.13, -1.5, 35.91], [-4.73, -3.1, 35.91], [-3.67, 6.36, 35.4], [-7.0, -1.36, 34.85], [-3.21, -0.66, 34.85], [-6.3, 5.19, 34.87], [-1.53, 5.63, 33.43], [-5.37, 4.89, 33.43], [-2.25, -0.98, 33.43], [-4.89, -2.14, 32.92], [-2.74, 6.03, 32.41], [-4.42, 5.73, 32.41], [-3.84, 7.33, 32.41], [-4.59, 6.73, 30.95], [-2.89, 6.98, 30.95], [-3.52, 5.38, 30.96], [-2.41, -0.03, 30.37], [-4.06, -2.36, 30.19], [-5.59, -2.68, 30.23], [-5.12, -1.2, 29.67]], "relaxed_positions_A": [[-3.68, -2.13, 7.28], [-5.52, -3.2, 8.72], [-5.52, -1.07, 10.15], [-3.68, -2.12, 13.07], [-5.52, -3.19, 14.51], [-5.52, -1.06, 15.95], [-3.68, -2.12, 18.93], [-5.52, -3.19, 20.37], [-5.52, -1.06, 21.81], [-3.65, -2.19, 24.81], [-5.53, -3.2, 26.22], [-5.51, -1.05, 27.65], [-5.52, 1.05, 7.28], [-7.36, -0.01, 8.72], [-7.36, 2.12, 10.15], [-5.52, 1.06, 13.07], [-7.36, 0.0, 14.51], [-7.36, 2.12, 15.95], [-5.52, 1.06, 18.93], [-7.36, 0.0, 20.37], [-7.36, 2.12, 21.81], [-5.51, 1.05, 24.71], [-7.32, -0.02, 26.17], [-7.29, 2.08, 27.67], [-1.84, 1.05, 7.28], [-3.68, -0.01, 8.72], [-3.68, 2.12, 10.15], [-1.84, 1.06, 13.07], [-3.68, 0.0, 14.51], [-3.68, 2.12, 15.95], [-1.84, 1.06, 18.93], [-3.68, 0.0, 20.37], [-3.68, 2.12, 21.81], [-1.8, 1.05, 24.78], [-3.68, -0.02, 26.16], [-3.68, 2.04, 27.67], [-3.68, 4.24, 7.28], [-5.52, 3.17, 8.72], [-5.52, 5.3, 10.15], [-3.68, 4.25, 13.07], [-5.52, 3.19, 14.51], [-5.52, 5.31, 15.95], [-3.68, 4.25, 18.93], [-5.52, 3.19, 20.37], [-5.52, 5.31, 21.81], [-3.64, 4.26, 24.82], [-5.5, 3.13, 26.19], [-5.51, 5.25, 27.74], [-7.36, 4.24, 7.28], [-1.84, 9.54, 8.72], [-7.36, -4.25, 10.15], [-7.36, 4.25, 13.07], [0.0, 0.0, 14.51], [-7.36, -4.25, 15.95], [-7.36, 4.25, 18.93], [0.0, 0.0, 20.37], [-7.36, -4.25, 21.81], [-7.35, 4.24, 24.78], [-7.31, -6.39, 26.24], [-7.33, -4.28, 27.73], [-7.36, -2.13, 7.28], [-1.84, 3.17, 8.72], [-1.84, 5.3, 10.15], [-7.36, -2.12, 13.07], [-1.84, 3.19, 14.51], [-1.84, 5.31, 15.95], [-7.36, -2.12, 18.93], [-1.84, 3.19, 20.37], [-1.84, 5.31, 21.81], [-7.35, -2.16, 24.78], [-1.82, 3.12, 26.23], [-1.79, 5.28, 27.74], [-1.84, 7.42, 7.28], [-3.68, 6.36, 8.72], [-1.84, -1.07, 10.15], [-1.84, 7.43, 13.07], [-3.68, 6.37, 14.51], [-1.84, -1.06, 15.95], [-1.84, 7.43, 18.93], [-3.68, 6.37, 20.37], [-1.84, -1.06, 21.81], [-1.87, 7.42, 24.82], [-3.67, 6.34, 26.27], [-1.85, -1.07, 27.73], [-7.0, 4.54, 41.15], [-1.77, 0.59, 41.15], [-7.81, -1.97, 41.15], [-3.07, 3.18, 40.7], [-6.45, -4.57, 40.3], [-0.74, 1.48, 40.3], [-7.55, -3.31, 40.3], [-0.94, 2.44, 38.82], [-6.62, -3.61, 38.83], [-7.17, -5.22, 38.82], [-7.98, -1.07, 38.33], [-2.14, 2.85, 37.79], [-3.82, 2.53, 37.79], [-3.25, 4.15, 37.79], [-3.99, 3.52, 36.34], [-2.31, 3.81, 36.34], [-2.91, 2.21, 36.34], [-7.36, -4.25, 35.83], [-5.19, 3.91, 35.28], [-1.37, 4.65, 35.29], [-2.67, 0.97, 35.28], [-7.08, 4.56, 33.85], [-1.72, 0.65, 33.85], [-7.78, -2.04, 33.85], [-3.08, 3.18, 33.3], [-6.43, -4.59, 32.79], [-0.77, 1.47, 32.8], [-7.55, -3.27, 32.8], [-0.95, 2.44, 31.36], [-6.62, -3.6, 31.35], [-7.18, -5.22, 31.35], [-8.0, -1.07, 30.61], [-2.21, 2.9, 30.49], [-3.78, 2.59, 30.36], [-3.26, 4.09, 30.42], [-3.33, 0.29, 41.15], [-7.28, -0.47, 41.15], [-5.97, 3.34, 41.15], [-8.59, 2.11, 40.7], [-4.61, 0.73, 40.3], [-6.26, 0.42, 40.3], [-5.71, 2.0, 40.3], [-6.45, 1.37, 38.82], [-4.78, 1.7, 38.83], [-5.33, 0.09, 38.82], [-6.14, 4.24, 38.33], [-7.65, 1.79, 37.79], [-1.98, 7.84, 37.79], [-8.77, 3.09, 37.79], [-2.15, 8.83, 36.34], [-7.83, 2.74, 36.34], [-8.43, 1.15, 36.34], [-5.53, 1.06, 35.83], [-1.52, -0.32, 35.28], [-6.88, 3.57, 35.28], [-8.17, -0.08, 35.28], [-3.41, 0.31, 33.83], [-7.22, -0.41, 33.83], [-5.94, 3.25, 33.84], [-8.6, 2.12, 33.3], [-4.58, 0.72, 32.73], [-6.28, 0.4, 32.73], [-5.71, 2.04, 32.73], [-6.46, 1.38, 31.28], [-4.78, 1.7, 31.27], [-5.34, 0.09, 31.26], [-6.13, 4.26, 30.62], [-7.72, 1.82, 30.37], [-1.93, 7.89, 30.43], [-8.78, 3.02, 30.47], [-1.49, 5.6, 41.15], [-5.44, 4.84, 41.15], [-2.29, -0.91, 41.15], [-4.91, -2.13, 40.7], [-2.77, 6.04, 40.3], [-4.42, 5.72, 40.3], [-3.87, 7.31, 40.3], [-4.61, 6.68, 38.82], [-2.94, 7.01, 38.83], [-3.5, 5.4, 38.82], [-2.46, -0.01, 38.33], [-3.98, -2.46, 37.79], [-5.66, -2.78, 37.79], [-5.09, -1.16, 37.79], [-5.83, -1.79, 36.34], [-4.15, -1.5, 36.34], [-4.75, -3.1, 36.34], [-3.69, 6.36, 35.83], [-7.03, -1.38, 35.28], [-3.22, -0.67, 35.28], [-6.33, 5.21, 35.28], [-1.56, 5.63, 33.85], [-5.38, 4.89, 33.84], [-2.27, -0.99, 33.85], [-4.91, -2.13, 33.3], [-2.74, 6.04, 32.77], [-4.44, 5.71, 32.77], [-3.87, 7.35, 32.78], [-4.62, 6.7, 31.33], [-2.94, 7.01, 31.33], [-3.51, 5.4, 31.32], [-2.45, -0.02, 30.57], [-4.05, -2.42, 30.44], [-5.6, -2.73, 30.48], [-5.1, -1.23, 30.35]], "largest_force_eV_per_A": 0.07}, "notes_on_the_results": {"warnings": ["The Fermi level has reached r²SCAN's own conduction band, whose carriers hold it back, so the barriers are less sure. The edges are read just behind the relaxed atoms."]}, "run_times": ["structure search with the learned potential PET-MAD and D3 (189 atoms): 395 s on 16 vCPUs (AMD EPYC).", "r²SCAN+rVV10 potentials and edges of a bulk crystal in our DFT code (3 atoms): 11 s on 16 vCPUs (Intel Xeon).", "HSE06 band edges of a bulk crystal in our DFT code (3 atoms): 8 s on 16 vCPUs (AMD EPYC).", "r²SCAN+rVV10 relaxation of a slab in our DFT code, 3 runs (84 to 189 atoms): 24 to 535 s each on 16 vCPUs (AMD EPYC).", "r²SCAN+rVV10 single point of a slab in our DFT code, 3 runs (84 to 189 atoms): 26 to 300 s each on 16 vCPUs (AMD EPYC, Intel Xeon)."]}